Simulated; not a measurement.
{"material": "P6₃/mmc Zr(0001) on I-42d CuAlSe₂(101)", "family": "metals on semiconductors and insulators", "design": {"substrate": "CuAlSe2", "film": "Zr", "fit": 1}, "method": "One abrupt interface between two stoichiometric slabs in vacuum, at 0 K, with the film strained to the substrate. Indices are on the axes of each space group's standard setting. Each crystal was relaxed beforehand in r²SCAN+rVV10 in VASP. The learned potential PET-MAD ranked its faces and endings, and with D3 chose the arrangement, and but for magnetic metals and some other magnets set the film's thinning and inner displacements and each slab's far face, which DFT holds as they are. r²SCAN+rVV10 in our DFT code (PAW, 480 eV, dipole correction) relaxed up to 6 Å on each side of the interface, and the same atoms of each slab alone, for up to three pairs of endings. The values are those of the pair with the highest work of separation less the cost of its two cuts, which is the potential's less what the bare slabs gain in DFT. Band edges are those of the unstrained bulk crystals in HSE06, plus any spin–orbit shift from r²SCAN in VASP, lined up by the atoms' potentials in each slab's middle, and followed to the interface along any field there.", "check_against_measurements": {"summary": "The barriers were compared with published measurements on 249 pairs, whatever face was measured and with a pair's two barriers related by its measured gap, and were 0.45 eV off for electrons and 0.53 for holes (root mean square), with the largest misses on wide gaps. Their differences between two substrates under one metal beat predicting none, though for electrons only narrowly without the gaps of over 5 eV, but those between two metals on one substrate didn't: they were 0.44 eV off against 0.38, though 70% of those measured at 0.2 eV or more had the right sign. The works were compared with those of 62 pairs, mostly from liquid drops on ceramics or glass and then raised by 28% (the median by which the solid metals' calculated surface energies exceed their liquids' measured surface tensions), and were 0.76 J/m² too high on average, most of all on nitrides, SiC and diamond, and their differences were worse than predicting none (1.04 against 0.54 J/m²). The dipole is unchecked. Where two metals' barriers were calculated to differ by 0.65 eV or more, the measured difference was typically a third of that, so a ranking of metals is the calculation's, and may not hold in real contacts. The 25 electron barriers that were calculated at 0.6 eV or less, with 1.5 eV or more for holes, were 0.5 eV too low on average. About a fifth of the library was added after this comparison: most of its magnets, ordered alloys and semimetals, every crystal of over 24 atoms, and those with Pr, Nd or a noble gas. Eleven electron barriers with those metals, seven of them Cr's, were then 0.77 eV off, or 0.43 without Cr on BN, which was 2.2 eV too low. Three more were stopped unfinished.", "properties": {"electron barrier": {"bar": "missed, with an error in a change of substrate of 0.63 eV, against a bar of 0.40 and 1.31 for predicting no change", "least_change_taken_as_resolved": "0.65 eV"}, "hole barrier": {"bar": "missed, with an error in a change of substrate of 0.80 eV, against a bar of 0.40 and 1.71 for predicting no change", "least_change_taken_as_resolved": "0.8 eV"}}, "failed": {"a barrier's change between two metals on one substrate": "an error of 0.44 eV, against a bar of 0.40 and 0.38 for predicting no change", "work of separation": "an error in a change of 1.04 J/m², against a bar of 0.45 and 0.54 for predicting no change"}}, "known_limit": "Against measurements of liquid metals on crystals with a gap, this method's works of separation did worse than predicting no change. They are those of ideal, clean faces, and can be many times the measured ones, above all on diamond, SiC and nitrides. Our DFT code often warns that a k-mesh, which is shifted off Γ, lacks the crystal's symmetry. For 107 bulk crystals with that warning, the HSE06 gaps were within 0.1 eV of VASP's. Its effect on the slabs is untested.", "warnings": ["Nothing tests how far the two crystals would react in time, or whether this interface could be grown. Other faces, endings or oxygen contents can give very different values."], "caution": "Some of these results are doubtful; see the notes after them.", "substrate": {"formula": "CuAlSe2", "space_group": "I-42d", "lattice_lengths_A": [5.575, 5.575, 11.013], "face": "(101)", "cells_in_the_ending": 1, "outer_planes_before_relaxing": "Cu, Se at 0.6 Å, Cu at 1.2 Å, Se at 1.9 Å", "on_the_relaxed_bare_face": "each element's outermost atom lies at a depth of 0.0 Å for Se, 0.7 Å for Cu and 2.1 Å for Al", "hse06_gap_eV": 2.31, "r2scan_rvv10_gap_without_spin_orbit_coupling_eV": 1.52, "spin_orbit_coupling_included": true, "bare_ionisation_energy_eV": 5.85, "bare_electron_affinity_eV": 3.54}, "film": {"formula": "Zr", "space_group": "P6_3/mmc", "lattice_lengths_A": [3.236, 3.236, 5.14], "face": "(0001)", "cells_in_the_ending": 1, "outer_planes_before_relaxing": "Zr, Zr at 2.6 Å", "note": "The lattice lengths are the unstrained crystal's, and the bare levels the strained film's.", "bare_work_function_eV": 4.43}, "fit": "8 cells of Zr(0001) on 2 of CuAlSe₂(101), with [1-100] along [010], in 68.8 Å² and 120 atoms; the film is strained by −0.5% and −4.7% in the plane and +1.6% along its normal", "values": {"electron_barrier_eV": 0.62, "hole_barrier_eV": 1.69, "work_of_separation_J_per_m2": 2.22, "shortest_distance_across_A": 2.65, "interface_dipole_eV": 0.28}, "standard_errors": {}, "definitions": {"electron_barrier_eV": "The substrate's conduction edge less the Fermi level.", "hole_barrier_eV": "The Fermi level less the substrate's valence edge.", "work_of_separation_J_per_m2": "The energy to part the interface into two relaxed slabs, with the film still strained.", "shortest_distance_across_A": "The shortest distance between an atom of the substrate and one of the film.", "interface_dipole_eV": "How far joining raises the film's levels against the substrate's, from where a common vacuum level puts them."}, "search": ["the learned potential PET-MAD, with D3's dispersion, relaxed 32 placings of 2 pairs of endings, and has a work of separation of 2.31 J/m² for this one", "CuAlSe₂ ends, before relaxing and in one cell of its face, in Cu, Se at 0.6 Å, Cu at 1.2 Å, Se at 1.9 Å", "Zr ends, before relaxing and in one cell of its face, in Zr, Zr at 2.6 Å"], "other_endings": ["in the same DFT with CuAlSe₂ ending in Se, Al at 0.6 Å, Se at 1.2 Å, Al at 1.9 Å, which ranks 0.08 J/m² behind: electron barrier 0.56 eV, hole barrier 1.75 eV, dipole +0.13 eV and work of separation 2.14 J/m², with a bare ionisation energy of 6.06 eV for CuAlSe₂ and Zr–Se nearest across (its joined cell's furthest atom, of Al, moved 1.62 Å; less sure, for a rearranged joined cell)"], "bonding": "shortest distance across 2.65 Å (Zr–Cu, the film's atom first); contacts within 1.17 times their covalent radii and 0.7 Å of both atoms' shortest: Zr–Cu 18.9 per nm² at 2.65–3.28 Å, Zr–Se 14.5 per nm² at 2.73–3.35 Å", "structure": {"cell_A": [[5.575, 0.0, 0.0], [0.0, 12.344, 0.0], [0.0, 0.0, 50.4]], "symbols": "Se Al Se Al Se Cu Se Cu Se Al Se Al Se Cu Se Cu Se Al Se Al Se Cu Se Cu Se Al Se Al Se Cu Se Cu Se Al Se Al Se Cu Se Cu Se Al Se Al Se Cu Se Cu Se Al Se Al Se Cu Se Cu Se Al Se Al Se Cu Se Cu Se Al Se Al Se Cu Se Cu Se Al Se Al Se Cu Se Cu Zr Zr Zr Zr Zr Zr Zr Zr Zr Zr Zr Zr Zr Zr Zr Zr Zr Zr Zr Zr Zr Zr Zr Zr Zr Zr Zr Zr Zr Zr Zr Zr Zr Zr Zr Zr Zr Zr Zr Zr", "substrate_atoms": 80, "positions_from_the_learned_potential_A": [[4.2, 5.33, 7.29], [2.34, 0.84, 8.53], [1.35, 2.93, 8.25], [2.8, 4.65, 9.04], [4.28, 0.42, 9.79], [0.18, 2.3, 10.23], [4.17, 4.07, 10.94], [5.53, 5.96, 11.52], [1.4, 1.68, 12.22], [2.79, 3.53, 12.81], [1.41, 5.39, 13.43], [5.58, 1.07, 14.06], [4.18, 2.93, 14.67], [5.58, 4.79, 15.3], [1.38, 0.47, 15.92], [2.79, 2.33, 16.54], [1.39, 4.2, 17.17], [2.79, 6.05, 17.79], [4.19, 1.73, 18.41], [5.58, 3.59, 19.03], [4.18, 5.44, 19.64], [2.79, 1.14, 20.27], [1.38, 2.99, 20.89], [2.79, 4.85, 21.52], [4.18, 0.54, 22.15], [5.58, 2.39, 22.76], [4.19, 4.25, 23.38], [5.58, 6.11, 24.0], [1.39, 1.79, 24.62], [2.79, 3.65, 25.25], [1.38, 5.51, 25.87], [5.55, 1.19, 26.44], [4.25, 3.09, 27.07], [5.55, 5.0, 27.72], [1.36, 0.61, 28.35], [2.8, 2.46, 28.83], [1.58, 4.43, 29.46], [1.52, 12.26, 30.68], [3.92, 1.79, 30.85], [5.18, 4.06, 30.76], [1.41, 11.5, 7.29], [5.13, 7.01, 8.53], [4.14, 9.1, 8.25], [0.01, 10.82, 9.04], [1.49, 6.59, 9.79], [2.96, 8.47, 10.23], [1.38, 10.24, 10.94], [2.75, 12.13, 11.52], [4.19, 7.85, 12.22], [5.58, 9.7, 12.81], [4.19, 11.56, 13.43], [2.79, 7.25, 14.06], [1.39, 9.1, 14.67], [2.79, 10.96, 15.3], [4.17, 6.65, 15.92], [5.58, 8.5, 16.54], [4.18, 10.37, 17.17], [5.58, 12.22, 17.79], [1.41, 7.91, 18.41], [2.79, 9.76, 19.03], [1.39, 11.62, 19.64], [5.58, 7.31, 20.27], [4.17, 9.16, 20.89], [5.58, 11.02, 21.52], [1.39, 6.71, 22.15], [2.79, 8.57, 22.76], [1.41, 10.42, 23.38], [2.79, 12.28, 24.0], [4.18, 7.96, 24.62], [5.58, 9.83, 25.25], [4.17, 11.68, 25.87], [2.73, 7.39, 26.44], [1.42, 9.29, 27.12], [2.81, 11.13, 27.76], [4.16, 6.87, 28.32], [5.57, 8.73, 28.92], [4.13, 10.52, 29.72], [3.54, 5.93, 30.49], [1.04, 8.12, 30.99], [3.52, 8.43, 30.93], [2.43, 1.06, 43.11], [1.39, 11.87, 40.66], [2.41, 1.07, 38.02], [1.14, 11.74, 35.26], [2.29, 1.04, 33.0], [2.43, 4.15, 43.11], [1.39, 2.61, 40.66], [2.41, 4.15, 38.02], [1.36, 2.62, 35.53], [2.53, 4.06, 32.27], [5.22, 2.6, 43.11], [4.18, 1.07, 40.66], [5.2, 2.61, 38.02], [4.18, 1.08, 35.37], [5.34, 2.69, 33.03], [2.43, 7.23, 43.11], [1.39, 5.69, 40.66], [2.41, 7.24, 38.02], [1.26, 5.56, 35.31], [2.55, 7.05, 33.01], [5.22, 5.69, 43.11], [4.18, 4.15, 40.66], [5.2, 5.7, 38.02], [3.99, 4.25, 35.19], [5.22, 5.86, 32.7], [2.43, 10.32, 43.11], [1.39, 8.78, 40.66], [2.41, 10.32, 38.02], [1.46, 8.74, 35.37], [2.24, 10.32, 32.59], [5.22, 8.77, 43.11], [4.18, 7.24, 40.66], [5.2, 8.78, 38.02], [4.21, 7.24, 35.52], [5.11, 8.94, 33.12], [5.22, 11.86, 43.11], [4.18, 10.32, 40.66], [5.2, 11.87, 38.02], [3.96, 10.49, 35.33], [5.03, 11.92, 32.43]], "relaxed_positions_A": [[4.2, 5.33, 7.29], [2.34, 0.84, 8.53], [1.35, 2.93, 8.25], [2.8, 4.65, 9.04], [4.28, 0.42, 9.79], [0.18, 2.3, 10.23], [4.17, 4.07, 10.94], [5.53, 5.96, 11.52], [1.4, 1.68, 12.22], [2.79, 3.53, 12.81], [1.41, 5.39, 13.43], [5.58, 1.07, 14.06], [4.18, 2.93, 14.67], [5.58, 4.79, 15.3], [1.38, 0.47, 15.92], [2.79, 2.33, 16.54], [1.39, 4.2, 17.17], [2.79, 6.05, 17.79], [4.19, 1.73, 18.41], [5.58, 3.59, 19.03], [4.18, 5.44, 19.64], [2.79, 1.14, 20.27], [1.38, 2.99, 20.89], [2.79, 4.85, 21.52], [4.18, 0.54, 22.15], [5.58, 2.39, 22.76], [4.19, 4.25, 23.38], [5.58, 6.11, 24.0], [1.39, 1.79, 24.62], [2.79, 3.65, 25.25], [1.38, 5.51, 25.87], [5.55, 1.19, 26.45], [4.23, 3.08, 27.08], [5.57, 4.96, 27.77], [1.37, 0.63, 28.35], [2.8, 2.48, 28.89], [1.64, 4.49, 29.46], [1.27, 12.33, 30.7], [3.89, 1.74, 30.9], [5.27, 4.05, 30.79], [1.41, 11.5, 7.29], [5.13, 7.01, 8.53], [4.14, 9.1, 8.25], [0.01, 10.82, 9.04], [1.49, 6.59, 9.79], [2.96, 8.47, 10.23], [1.38, 10.24, 10.94], [2.75, 12.13, 11.52], [4.19, 7.85, 12.22], [5.58, 9.7, 12.81], [4.19, 11.56, 13.43], [2.79, 7.25, 14.06], [1.39, 9.1, 14.67], [2.79, 10.96, 15.3], [4.17, 6.65, 15.92], [5.58, 8.5, 16.54], [4.18, 10.37, 17.17], [5.58, 12.22, 17.79], [1.41, 7.91, 18.41], [2.79, 9.76, 19.03], [1.39, 11.62, 19.64], [5.58, 7.31, 20.27], [4.17, 9.16, 20.89], [5.58, 11.02, 21.52], [1.39, 6.71, 22.15], [2.79, 8.57, 22.76], [1.41, 10.42, 23.38], [2.79, 12.28, 24.0], [4.18, 7.96, 24.62], [5.58, 9.83, 25.25], [4.17, 11.68, 25.87], [2.75, 7.38, 26.47], [1.41, 9.27, 27.12], [2.79, 11.14, 27.76], [4.19, 6.84, 28.33], [5.56, 8.72, 28.95], [4.18, 10.58, 29.66], [3.75, 6.05, 30.64], [1.09, 8.05, 30.94], [3.54, 8.58, 30.91], [2.49, 1.0, 43.18], [1.45, 11.81, 40.73], [2.47, 1.01, 38.09], [1.15, 11.72, 35.27], [2.27, 1.0, 32.99], [2.49, 4.09, 43.18], [1.45, 2.55, 40.73], [2.47, 4.09, 38.09], [1.41, 2.58, 35.52], [2.57, 4.09, 32.36], [5.28, 2.54, 43.18], [4.24, 1.01, 40.73], [5.26, 2.55, 38.09], [4.2, 1.01, 35.41], [5.34, 2.59, 33.05], [2.49, 7.17, 43.18], [1.45, 5.64, 40.73], [2.47, 7.18, 38.09], [1.39, 5.53, 35.35], [2.6, 7.13, 33.03], [5.28, 5.63, 43.18], [4.24, 4.09, 40.73], [5.26, 5.64, 38.09], [4.07, 4.14, 35.29], [5.27, 5.7, 32.87], [2.49, 10.26, 43.18], [1.45, 8.72, 40.73], [2.47, 10.27, 38.09], [1.47, 8.72, 35.4], [2.16, 10.34, 32.58], [5.28, 8.72, 43.18], [4.24, 7.18, 40.73], [5.26, 8.72, 38.09], [4.27, 7.18, 35.59], [5.12, 8.82, 33.1], [5.28, 11.8, 43.18], [4.24, 10.26, 40.73], [5.26, 11.81, 38.09], [3.95, 10.41, 35.33], [4.96, 11.81, 32.56]], "largest_force_eV_per_A": 0.078}, "notes_on_the_results": {"warnings": ["The joined cell has rearranged, moving an atom of Cu in CuAlSe₂ by 1.6 Å, and another search could end elsewhere.", "The crystals have begun to react or mix, and the values include that. These atoms have lost at least half of their shortest bonds to their own crystal, and are bonded to the other: 1 Cu of CuAlSe₂ (from Se to Zr)."]}, "run_times": ["structure search with the learned potential PET-MAD and D3 (120 atoms): 217 s on 16 vCPUs (AMD EPYC).", "r²SCAN+rVV10 potentials and edges of a bulk crystal in our DFT code (8 atoms): 7 s on 16 vCPUs (AMD EPYC).", "HSE06 band edges of a bulk crystal in our DFT code (8 atoms): 10 s on 16 vCPUs (AMD EPYC).", "r²SCAN+rVV10 relaxation of a slab in our DFT code, 5 runs (40 to 120 atoms): 109 to 1,041 s each on 16 vCPUs (AMD EPYC, Intel Xeon).", "r²SCAN+rVV10 single point of a slab in our DFT code, 5 runs (40 to 120 atoms): 74 to 445 s each on 16 vCPUs (AMD EPYC, Intel Xeon)."]}